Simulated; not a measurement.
{"material": "Pn-3m Cu₂O(111) on P6₃/mmc MoSe₂(0001)", "family": "junctions of semiconductors and insulators", "design": {"substrate": "MoSe2", "film": "Cu2O", "fit": 1}, "method": "One abrupt interface between two stoichiometric slabs in vacuum, at 0 K, with the film strained to the substrate. Indices are on the axes of each space group's standard setting. Each crystal was relaxed beforehand in r²SCAN+rVV10 in VASP. The learned potential PET-MAD ranked its faces and endings, and with D3 chose the arrangement, and but for magnetic metals and some other magnets set the film's thinning and inner displacements and each slab's far face, which DFT holds as they are. r²SCAN+rVV10 in our DFT code (PAW, 480 eV, dipole correction) relaxed up to 6 Å on each side of the interface, and the same atoms of each slab alone, for up to three pairs of endings. The values are those of the pair with the highest work of separation less the cost of its two cuts, which is the potential's less what the bare slabs gain in DFT. Band edges are those of the unstrained bulk crystals in HSE06, plus any spin–orbit shift from r²SCAN in VASP, lined up by the atoms' potentials in each slab's middle, and followed to the interface along any field there.", "check_against_measurements": {"summary": "The valence offsets were compared with published measurements on 103 pairs, whatever face was measured, and the conduction offsets on 40, many of them derived from measured gaps. They were 0.91 and 0.93 eV off (root mean square). Half of the valence offsets were within 0.38 eV, but 19 missed by over 1 eV, and the worst by 3.9 eV. Sorted afterwards, those with a face that is said to be made neutral by a partly filled plane, or with a warning of a field, did no better than predicting no change, and those with a gap of over 6 eV were about 1.2 eV off. The work and the dipole are unchecked. About a fifth of the library was added after this comparison: most of its magnets, ordered alloys and semimetals, every crystal of over 24 atoms, and those with Pr, Nd or a noble gas.", "properties": {"valence offset": {"bar": "missed, with a mean error in a change of 0.92 eV, against a bar of 0.35 and 1.76 for predicting no change", "least_change_taken_as_resolved": "0.95 eV"}, "conduction offset": {"bar": "missed, with a mean error in a change of 0.70 eV, against a bar of 0.35 and 1.42 for predicting no change", "least_change_taken_as_resolved": "0.95 eV"}}}, "warnings": ["Nothing tests how far the two crystals would react in time, or whether this interface could be grown. Other faces, endings or oxygen contents can give very different values."], "substrate": {"formula": "MoSe2", "space_group": "P6_3/mmc", "lattice_lengths_A": [3.31, 3.31, 13.126], "face": "(0001)", "cells_in_the_ending": 1, "outer_planes_before_relaxing": "Se, Mo at 1.7 Å", "on_the_relaxed_bare_face": "each element's outermost atom lies at a depth of 0.0 Å for Se and 1.7 Å for Mo", "hse06_gap_eV": 1.4, "r2scan_rvv10_gap_without_spin_orbit_coupling_eV": 1.0, "spin_orbit_coupling_included": true, "bare_ionisation_energy_eV": 5.4, "bare_electron_affinity_eV": 4.0}, "film": {"formula": "Cu2O", "space_group": "Pn-3m", "lattice_lengths_A": [4.24, 4.24, 4.24], "face": "(111)", "cells_in_the_ending": 1, "outer_planes_before_relaxing": "O, Cu₄ at 0.6 Å, O at 1.2 Å, O at 2.4 Å", "on_the_relaxed_bare_face": "each element's outermost atom lies at a depth of 0.0 Å for O and 0.8 Å for Cu", "note": "The lattice lengths are the unstrained crystal's, and the bare levels the strained film's.", "hse06_gap_eV": 1.95, "r2scan_rvv10_gap_without_spin_orbit_coupling_eV": 0.79, "spin_orbit_coupling_included": true, "bare_ionisation_energy_eV": 5.85, "bare_electron_affinity_eV": 3.9}, "fit": "1 cell of Cu₂O(111) on 3 of MoSe₂(0001), with [1-10] along [1-100], in 28.5 Å² and 90 atoms; the film is strained by −4.4% and −4.4% in the plane and +7.4% along its normal", "values": {"valence_offset_eV": 0.1, "conduction_offset_eV": 0.65, "work_of_separation_J_per_m2": 0.54, "shortest_distance_across_A": 2.6, "interface_dipole_eV": 0.55, "alignment": "between types I and II, as the two valence edges are nearly level"}, "standard_errors": {}, "definitions": {"valence_offset_eV": "The film's valence edge less the substrate's.", "conduction_offset_eV": "The film's conduction edge less the substrate's.", "work_of_separation_J_per_m2": "The energy to part the interface into two relaxed slabs, with the film still strained.", "shortest_distance_across_A": "The shortest distance between an atom of the substrate and one of the film.", "interface_dipole_eV": "How far joining raises the film's levels against the substrate's, from where a common vacuum level puts them."}, "search": ["the learned potential PET-MAD, with D3's dispersion, relaxed 32 placings, and has a work of separation of 0.64 J/m² for this one", "MoSe₂ ends, before relaxing and in one cell of its face, in Se, Mo at 1.7 Å", "Cu₂O ends, before relaxing and in one cell of its face, in O, Cu₄ at 0.6 Å, O at 1.2 Å, O at 2.4 Å"], "other_endings": [], "bonding": "shortest distance across 2.60 Å (Cu–Se, the film's atom first); contacts within 1.17 times their covalent radii and 0.7 Å of both atoms' shortest: Cu–Se 3.5 per nm² at 2.60 Å", "structure": {"cell_A": [[0.0, 5.733, 0.0], [-4.965, -2.867, 0.0], [0.0, 0.0, 61.44]], "symbols": "Se Mo Se Se Mo Se Se Mo Se Se Mo Se Se Mo Se Se Mo Se Se Mo Se Se Mo Se Se Mo Se Se Mo Se Se Mo Se Se Mo Se O Cu Cu Cu Cu O O Cu Cu Cu Cu O O Cu Cu Cu Cu O O Cu Cu Cu Cu O O Cu Cu Cu Cu O O Cu Cu Cu Cu O O Cu Cu Cu Cu O O Cu Cu Cu Cu O O Cu Cu Cu Cu O", "substrate_atoms": 36, "positions_from_the_learned_potential_A": [[-1.65, 0.96, 6.94], [-3.31, 1.91, 8.6], [-1.65, 0.95, 10.25], [-3.31, 1.91, 13.53], [-1.66, 0.96, 15.19], [-3.31, 1.91, 16.85], [-1.66, 0.96, 20.09], [-3.31, 1.91, 21.75], [-1.66, 0.96, 23.41], [-3.33, 1.89, 26.71], [-1.66, 0.93, 28.34], [-3.29, 1.87, 29.95], [-3.31, 3.82, 6.94], [-4.96, -0.96, 8.6], [-3.31, 3.82, 10.25], [0.0, 1.91, 13.53], [-3.31, -1.91, 15.19], [0.0, 1.91, 16.85], [-3.31, -1.91, 20.09], [0.0, 1.91, 21.75], [-3.31, -1.91, 23.41], [-0.01, 1.91, 26.7], [-3.32, 3.81, 28.36], [-0.02, 1.9, 29.99], [-4.96, 0.96, 6.94], [-1.65, 4.78, 8.6], [-4.96, 0.95, 10.25], [-1.66, 4.78, 13.53], [0.0, 3.82, 15.19], [-1.66, 4.78, 16.85], [0.0, 3.82, 20.09], [-1.66, 4.78, 21.75], [0.0, 3.82, 23.41], [-1.67, 4.75, 26.69], [-0.02, 3.81, 28.37], [-1.71, -0.95, 30.05], [-2.75, -0.27, 54.5], [-4.4, 2.58, 53.72], [-1.94, 4.08, 53.67], [-4.35, -0.26, 53.67], [-1.95, 1.13, 53.68], [-1.09, 2.6, 52.97], [-4.4, 2.61, 51.83], [-1.08, 2.6, 51.12], [-3.57, 1.19, 51.05], [-1.07, -0.26, 51.04], [-3.58, -1.7, 51.04], [-2.74, -0.25, 50.3], [-1.08, 2.62, 49.27], [-2.74, -0.25, 48.48], [-0.25, 1.18, 48.48], [-2.74, 2.61, 48.48], [-0.25, 4.05, 48.48], [-4.39, 2.61, 47.7], [-2.74, -0.25, 46.64], [-4.39, 2.61, 45.86], [-1.91, 4.05, 45.85], [-4.39, -0.25, 45.85], [-1.91, 1.18, 45.86], [-1.08, 2.61, 45.07], [-4.39, 2.62, 44.01], [-1.08, 2.61, 43.23], [-3.56, 1.18, 43.23], [-1.08, -0.25, 43.22], [-3.56, -1.68, 43.23], [-2.74, -0.25, 42.45], [-1.08, 2.62, 41.38], [-2.74, -0.25, 40.6], [-0.25, 1.18, 40.6], [-2.74, 2.61, 40.6], [-0.25, 4.05, 40.6], [-4.39, 2.61, 39.82], [-2.74, -0.25, 38.75], [-4.39, 2.61, 37.97], [-1.91, 4.05, 37.97], [-4.39, -0.25, 37.97], [-1.91, 1.18, 37.97], [-1.08, 2.61, 37.23], [-4.39, 2.62, 36.12], [-1.08, 2.61, 35.42], [-3.56, 1.2, 35.27], [-1.1, -0.24, 35.31], [-3.56, -1.66, 35.3], [-2.74, -0.24, 34.43], [-1.07, 2.62, 33.61], [-2.39, -0.49, 32.52], [-0.25, 1.14, 32.99], [-2.79, 2.66, 33.01], [-0.19, 4.1, 33.03], [-4.4, 2.63, 32.22]], "relaxed_positions_A": [[-1.65, 0.96, 6.94], [-3.31, 1.91, 8.6], [-1.65, 0.95, 10.25], [-3.31, 1.91, 13.53], [-1.66, 0.96, 15.19], [-3.31, 1.91, 16.85], [-1.66, 0.96, 20.09], [-3.31, 1.91, 21.75], [-1.66, 0.96, 23.41], [-3.32, 1.91, 26.67], [-1.64, 0.95, 28.3], [-3.28, 1.89, 29.93], [-3.31, 3.82, 6.94], [-4.96, -0.96, 8.6], [-3.31, 3.82, 10.25], [0.0, 1.91, 13.53], [-3.31, -1.91, 15.19], [0.0, 1.91, 16.85], [-3.31, -1.91, 20.09], [0.0, 1.91, 21.75], [-3.31, -1.91, 23.41], [0.0, 1.93, 26.66], [-3.32, 3.83, 28.33], [-0.01, 1.92, 29.98], [-4.96, 0.96, 6.94], [-1.65, 4.78, 8.6], [-4.96, 0.95, 10.25], [-1.66, 4.78, 13.53], [0.0, 3.82, 15.19], [-1.66, 4.78, 16.85], [0.0, 3.82, 20.09], [-1.66, 4.78, 21.75], [0.0, 3.82, 23.41], [-1.66, 4.77, 26.67], [-0.02, 3.83, 28.33], [-1.7, -0.93, 30.04], [-2.76, -0.26, 54.51], [-4.41, 2.59, 53.73], [-1.95, 4.09, 53.68], [-4.36, -0.26, 53.68], [-1.95, 1.13, 53.69], [-1.1, 2.6, 52.98], [-4.41, 2.62, 51.84], [-1.09, 2.61, 51.13], [-3.58, 1.2, 51.05], [-1.08, -0.26, 51.05], [-3.58, -1.69, 51.05], [-2.75, -0.25, 50.31], [-1.09, 2.62, 49.27], [-2.75, -0.25, 48.49], [-0.26, 1.19, 48.49], [-2.74, 2.62, 48.49], [-0.26, 4.05, 48.49], [-4.4, 2.62, 47.71], [-2.75, -0.25, 46.65], [-4.4, 2.62, 45.86], [-1.92, 4.05, 45.86], [-4.4, -0.25, 45.86], [-1.92, 1.18, 45.86], [-1.09, 2.62, 45.08], [-4.4, 2.62, 44.02], [-1.09, 2.62, 43.24], [-3.57, 1.19, 43.23], [-1.09, -0.25, 43.23], [-3.57, -1.68, 43.24], [-2.74, -0.25, 42.45], [-1.09, 2.62, 41.39], [-2.75, -0.25, 40.61], [-0.26, 1.19, 40.61], [-2.74, 2.62, 40.6], [-0.26, 4.05, 40.61], [-4.4, 2.62, 39.83], [-2.75, -0.25, 38.76], [-4.4, 2.62, 37.98], [-1.92, 4.05, 37.98], [-4.4, -0.25, 37.98], [-1.92, 1.18, 37.98], [-1.09, 2.62, 37.23], [-4.41, 2.62, 36.12], [-1.09, 2.61, 35.41], [-3.57, 1.18, 35.3], [-1.12, -0.25, 35.32], [-3.57, -1.67, 35.31], [-2.76, -0.25, 34.43], [-1.08, 2.6, 33.59], [-2.36, -0.49, 32.51], [-0.26, 1.12, 32.94], [-2.78, 2.64, 32.95], [-0.18, 4.06, 32.99], [-4.4, 2.61, 32.18]], "largest_force_eV_per_A": 0.01}, "run_times": ["structure search with the learned potential PET-MAD and D3 (90 atoms): 92 s on 16 vCPUs (AMD EPYC).", "r²SCAN+rVV10 potentials and edges of a bulk crystal in our DFT code, 2 runs (6 atoms): 5 to 6 s each on 16 vCPUs (AMD EPYC).", "HSE06 band edges of a bulk crystal in our DFT code, 2 runs (6 atoms): 9 s each on 16 vCPUs (AMD EPYC).", "r²SCAN+rVV10 relaxation of a slab in our DFT code, 3 runs (36 to 90 atoms): 59 to 327 s each on 16 vCPUs (AMD EPYC, Intel Xeon).", "r²SCAN+rVV10 single point of a slab in our DFT code, 3 runs (36 to 90 atoms): 19 to 131 s each on 16 vCPUs (AMD EPYC)."]}